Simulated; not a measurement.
{"formula": "SrPd2S3", "space_group": "P4_12_12", "property": "Bader charges", "method": {"name": "r²SCAN, with Bader's analysis of the density", "program": "our DFT code", "known_error": "In our tests on over 100 crystals, our DFT code's and VASP's mean charges of an element differed by 0.01 e in the median, and by about 0.3 e at most, in perchlorates, where our DFT code's match a calculation with all the electrons."}, "notes": ["Sites are numbered by element in the order of the structure's list, and are given only where an element's atoms differ by 0.05 e or more.", "A Bader charge is not an oxidation state: in a salt it's usually smaller, and in an alloy it also counts how the atoms share the space.", "Our own script averages the atoms' charges, and gives any maximum of the density on a bond between two like atoms of a non-metal or metalloid to those atoms.", "The remaining notes are on the crystal's structure and ground state.", "The gap in r²SCAN is typically 20 to 30% too narrow, by our tests."], "caution": "The crystal's structure or ground state is in some doubt; see the notes after the results.", "values": {"mean_charges_e": {"Sr": 1.6, "Pd": 0.31, "S": -0.74}, "charges_of_unlike_sites_e": {"S1": -0.39, "S2": -0.92}, "mean_basin_volumes_Å3": {"Sr": 21.4, "Pd": 20.4, "S": 25.4}}, "structure": {"cell": {"a": 6.707, "c": 12.305}, "sites": [["Sr", "4a", 0.2234, 0.2234, 0], ["Pd", "8b", -0.0057, 0.2491, 0.3754], ["S", "4a", 0.7553, 0.7553, 0], ["S", "8b", 0.1853, 0.2447, 0.7552]], "relaxed_in": "r²SCAN", "starting_structure": "a guess, made by putting other elements into a known structure and scaling its cell"}, "ground_state": {"method": "r²SCAN", "program": "our DFT code", "energy_above_hull_meV_per_atom": 97, "magnetic_order": "none"}, "notes_on_the_results": {"notes": ["The remaining notes are on the crystal's structure and ground state.", "The crystal's relaxation moved far from the starting structure."]}, "run_times": {"this_property": ["Our DFT code, r²SCAN single point with Bader charges (24 atoms, 64 k-points): 50 s on 4 vCPUs (AMD EPYC)."]}}